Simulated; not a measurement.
{"formula": "RaSeF", "space_group": "C2/m", "property": "effective masses", "method": {"name": "r²SCAN+rVV10 without spin–orbit coupling or phonons, as the bare bands' conductivity masses, averaged over each edge's carriers at 300 K", "program": "The DFT code and BoltzTraP2 26.3.1", "known_error": "In our tests against HSE06 with spin–orbit coupling, r²SCAN's mean masses were 8% off for the electrons of 12 semiconductors and 13% off for the holes of nine, which were mostly too light."}, "notes": ["A carrier's mass is the harmonic mean over directions.", "The distance to the next band is the least at one k-point, among the states within 0.1 eV of the edge.", "Spin–orbit coupling on its heavy atoms can change the masses markedly.", "Values are capped at 50 mₑ. A heavier mass is only rough, and the interpolation's noise can make it far too light.", "Coordinates of k are in the reciprocal axes of the conventional cell.", "The remaining notes are on the crystal's structure and ground state.", "Nearly all the compounds of Ra from which the hull is built are copies of like elements' compounds, so a missing competing phase is likelier than usual.", "The gap in r²SCAN+rVV10 is typically 20 to 30% too narrow, by our tests."], "values": {"electron_mass_mₑ": 1.3, "electron_masses_by_direction_mₑ": {"at 13° from [101]": 0.7, "along b": 2.2, "at 3° from [10−1]": 2.3}, "electron_density_of_states_mass_mₑ": 2.1, "effective_density_of_conduction_states_at_300_K_per_cm3": 7.8e+19, "conduction_bottom_at": "near k = (0.2, 0, 0.25)", "distance_to_the_next_conduction_band_eV": 1.91, "hole_mass_mₑ": 2.2, "hole_masses_by_direction_mₑ": {"along b": 0.8, "at 7° from the normal to the bc plane": 14, "at 7° from c": "over 50"}, "hole_density_of_states_mass_mₑ": 5.7, "effective_density_of_valence_states_at_300_K_per_cm3": 3.4e+20, "valence_top_at": "zone-boundary point k = (1, 0, −0.5)", "distance_to_the_next_valence_band_eV": 0.26}, "structure": {"cell": {"a": 6.465, "b": 6.562, "c": 7.582, "beta": 104.31}, "sites": [["Ra", "4i", 0.2047, 0, 0.7986], ["Se", "4i", 0.3501, 0, 0.3721], ["F", "4g", 0, 0.2385, 0]], "relaxed_in": "r²SCAN+rVV10", "starting_structure": "a guess, made by putting other elements into another crystal's structure, with its cell estimated from like compounds, by learned potentials and a fit to DFT's volumes"}, "ground_state": {"method": "r²SCAN+rVV10", "program": "dft", "energy_above_hull_meV_per_atom": 0, "magnetic_order": "none"}, "notes_on_the_results": {"notes": ["Holes, whose edge lies at the zone-boundary point k = (1, 0, −0.5): 0.80 mₑ along b, 13.6 at 7° from the normal to the bc plane and 62 at 7° from c, with a harmonic mean of 2.24. Their density-of-states mass, with all bands and valleys, is 5.71 mₑ. At the edge's own wavevector, the next band lies 0.48 eV lower. Among the states within 0.1 eV of the edge, that vertical distance falls to about 0.26 eV."]}, "run_times": {"this_property": ["r²SCAN+rVV10 single point with band energies, 2 runs (6 atoms, 60 k-points): 18 s (bands at 1 k-point) and 33 s (bands at 115 k-points) on 4 vCPUs (Intel Xeon).", "r²SCAN+rVV10 single point with band energies, 4 runs (6 atoms, 60 k-points): from 12 s (bands at 320 k-points) to 22 s (bands at 292 k-points) on 16 vCPUs (Intel Xeon), summing to 68 s.", "BoltzTraP2, band interpolation and Boltzmann transport (6 atoms, 3 bands, 631 irreducible k-points): 9 s on 4 vCPUs (AMD EPYC).", "Together these used 22 vCPU-minutes."]}}